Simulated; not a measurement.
{"property": "nucleation of a metal on a surface: a small cluster, flat against heaped", "metal": "Sb", "atoms": 6, "substrate": "bare tetragonal W₂N(001), of the β-Mo₂N type", "series": ["Sb clusters on bare tetragonal W₂N(001), of the β-Mo₂N type, by the number of atoms", "Clusters of 6 atoms on bare tetragonal W₂N(001), of the β-Mo₂N type, by the metal", "Clusters of 6 Sb atoms, by the substrate"], "slab": "The slab was cut from the bulk crystal, with 4 atomic layers. The lowest 2 are held at the bulk's places. Its cell has 96 atoms. This ordered crystal is a model of the cubic phase, whose N atoms are disordered. So a structure in which the slab's atoms have moved far can count some of that gain as binding.", "method": "Plane-wave PAW DFT, with a dipole correction, a 3×3 k-mesh and 0.15 eV of Gaussian smearing, from which the energies are extrapolated to none. PBEsol (cutoff 510 eV) chose the structures. r²SCAN+rVV10 (510 eV) and RPBE (510 eV) relaxed those again wherever they give a value, with no wider search. All are on r²SCAN+rVV10's lattice. In the DFT code each final energy had a search for lower electronic states with collinear spins, which doesn't try every magnetic order. There is no spin–orbit, zero-point or thermal term, and no vibrations were calculated. The free atom is in each method's lowest state, which needn't be the real atom's.", "search": "The learned potentials PET-MAD-S v1.6.0 and PET-OMat-S v1.0.0 (with D3) and a third one relaxed 550 random, grown and altered starts, and any that split or came within 4.3 Å of its periodic image was dropped. PBEsol at 450 eV on a 2×2 k-mesh shifted off Γ began to relax 8 of their low structures, and went on with 2, of which 2 had the full settings. A potential also chose some of the relaxations' steps, but every structure here ends on DFT's own forces (at most 0.06 eV/Å, or 0.08 in the other relaxed methods).", "definitions": "A cluster is heaped if an atom sits on top of others, or stands over 1.2 Å above one and clearly further from the slab, so an upright one counts. Any other is called flat, and can be tilted, puckered or even three-dimensional. Either may be a saddle. One under which a bond of the slab has parted counts apart, as reacted. Reactions, alloying and defects weren't searched for. But for their difference, the energies are of the lower of flat and heaped, and a positive binding is a gain.", "known_errors": "This method missed our own marks against measurements. In r²SCAN+rVV10, dimers' binding on metals had a median error of 47% (0.09 eV; always guessing the measured median gives 34%), too strong in 6 of 14, with the right sign in 10 of 11 changes over 0.1 eV. Lone atoms' binding, nearly all on metals, had a median error of 26% (0.53 eV; always guessing the measured median gives 15%), too strong in 21 of 26, with the right sign in 48 of 62 changes over 0.1 eV. Whether the flat cluster of six is the lower gave the observed wetting in 50 of 59 pairs, and wrongly said 'wets' in 9 and 'does not wet' in 0, while guessing that metals alone are wetted gets 50. No nitride, silica or passivated face was among these. A search of twice the effort from another seed, on 25 random pairs of this sort, ended over 0.1 eV lower for 8 of 129 structures and as much higher for 1 (by at most 1.2 eV, or 11% of that one's binding against free atoms). It found 6 forms that the first hadn't, and missed 3. With a denser mesh (and a metal one layer thicker) or a wider sheet, the binding per atom of 12 clusters of four against free atoms moved by at most 0.09 eV (2%). Heaped less flat moved by at most 0.11 eV (10% of its mean size), but for one case whose new search missed the lowest heap, by 2.0 eV.", "doubts": ["Some of these results are doubtful; see the notes after them."], "energies_eV": {"heaped less flat, for the whole cluster (positive if flat is lower)": {"PBEsol": 2.08, "r²SCAN+rVV10": 2.19, "RPBE": 1.65}, "binding per atom, against lone adatoms": {"PBEsol": -0.55, "r²SCAN+rVV10": -0.6, "RPBE": -0.57}, "binding of the last atom, against a lone adatom": {"PBEsol": -0.39, "r²SCAN+rVV10": -0.5, "RPBE": -0.5}, "binding per atom, against free atoms": {"PBEsol": 4.69, "r²SCAN+rVV10": 4.51, "RPBE": 3.62}, "binding against two clusters, of 4 and 2 atoms": {"PBEsol": 1.61, "r²SCAN+rVV10": 1.38, "RPBE": 1.19}, "binding against two clusters, of 3 and 3 atoms": {"PBEsol": 1.55, "r²SCAN+rVV10": 1.31, "RPBE": 1.11}}, "agreement_on_the_sign": {"heaped less flat, for the whole cluster (positive if flat is lower)": "all 3 methods agree", "binding per atom, against lone adatoms": "all 3 methods agree"}, "structures_in_PBEsol": {"surface_cell_ang": [[12.1, 0.0], [0.0, 12.1]], "flat": {"shape": "planar", "raised_atoms": 0, "distances_between_neighbours_ang": [2.8, 3.37, 3.38, 3.44, 3.45], "each_atom's_nearest_in_the_slab_ang": ["W 2.86, W 2.88, N 3.00", "W 2.81, W 2.84, W 2.90, W 2.96", "W 2.86, W 2.88, N 3.01", "W 2.85, W 2.86, W 2.89, W 2.96", "W 2.81, W 2.84, W 2.90, W 2.96", "W 2.85, W 2.86, W 2.89, W 2.96"], "heights_over_the_clean_slab's_highest_atom_but_H_ang": [2.18, 1.69, 2.18, 1.72, 1.69, 1.72], "largest_move_of_a_slab_atom_but_H_ang": 0.31, "bader_charge_e": -1.06, "atoms'_Hirshfeld_moments_muB": [0.0, 0.0, 0.0, 0.0, 0.0, 0.0], "moment_of_the_cell_muB": 0.0, "work_function_eV": 4.72, "binding_within_the_cluster_lifted_off_and_frozen_eV": 6.13, "binding_of_that_frozen_cluster_to_the_slab_eV": 22.02, "distance_to_its_periodic_image_ang": 6.0, "atoms_from_its_middle_ang": ["Sb 1.41 0.02 0.32", "Sb -3.03 -2.94 -0.17", "Sb -1.39 -0.03 0.31", "Sb 3.05 -2.96 -0.14", "Sb 3.02 2.95 -0.17", "Sb -3.06 2.96 -0.14"], "nearest_slab_atoms_ang": ["W -4.60 -1.65 -2.11", "W 4.59 1.66 -2.12", "W 1.54 4.41 -2.10", "W -1.55 -4.41 -2.10", "W -1.43 1.62 -2.05", "W 1.41 -1.62 -2.05", "W 4.50 -4.45 -2.11", "W -1.58 -1.42 -2.18", "W -4.51 4.46 -2.11", "W 1.57 1.42 -2.17", "W -4.48 1.54 -2.23", "W 4.46 -1.54 -2.23", "W 1.59 -4.52 -2.19", "W -1.61 4.52 -2.19", "W 4.48 4.56 -2.19", "W -4.49 -4.55 -2.19", "N 3.10 -0.01 -2.16", "N -3.11 0.02 -2.16"]}, "heaped": {"shape": "three-dimensional", "raised_atoms": 2, "distances_between_neighbours_ang": [2.74, 2.96, 2.96, 2.96, 2.96], "each_atom's_nearest_in_the_slab_ang": ["W 2.82, W 2.84, W 2.87, W 3.01", "W 2.82, W 2.84, W 2.87, W 3.01", "W 2.82, W 2.84, W 2.87, W 3.01", "W 4.23", "W 4.23", "W 2.82, W 2.84, W 2.87, W 3.01"], "heights_over_the_clean_slab's_highest_atom_but_H_ang": [1.68, 1.68, 1.68, 3.77, 3.77, 1.68], "largest_move_of_a_slab_atom_but_H_ang": 0.35, "bader_charge_e": -1.03, "atoms'_Hirshfeld_moments_muB": [0.0, 0.0, 0.0, 0.0, 0.0, 0.0], "moment_of_the_cell_muB": 0.0, "work_function_eV": 4.27, "binding_within_the_cluster_lifted_off_and_frozen_eV": 10.03, "binding_of_that_frozen_cluster_to_the_slab_eV": 16.05, "distance_to_its_periodic_image_ang": 6.4, "atoms_from_its_middle_ang": ["Sb 0.06 -2.87 -0.70", "Sb -0.06 2.87 -0.70", "Sb 2.87 -0.06 -0.70", "Sb 0.97 -0.97 1.39", "Sb -0.97 0.97 1.39", "Sb -2.87 0.06 -0.70"], "nearest_slab_atoms_ang": ["W -1.62 -1.62 -2.58", "W 1.62 1.62 -2.58", "W 1.43 -4.46 -2.61", "W 4.46 -1.43 -2.61", "W -1.43 4.46 -2.61", "W -4.46 1.43 -2.61", "W 1.49 -1.49 -2.77", "W -1.49 1.49 -2.77", "W 1.49 4.53 -2.67", "W -1.49 -4.53 -2.67", "W -4.53 -1.49 -2.67", "W 4.53 1.49 -2.67"]}}, "lone_adatom": {"binding_against_the_free_atom_eV": {"PBEsol": 5.25, "r²SCAN+rVV10": 5.12, "RPBE": 4.19}, "in_PBEsol": {"each_atom's_nearest_in_the_slab_ang": ["W 2.81, W 2.81, W 2.90, W 2.90"], "heights_over_the_clean_slab's_highest_atom_but_H_ang": [1.68], "largest_move_of_a_slab_atom_but_H_ang": 0.08, "bader_charge_e": -0.34, "atoms'_Hirshfeld_moments_muB": [0.0], "moment_of_the_cell_muB": 0.0, "work_function_eV": 4.21}}, "free_atom's_unpaired_electrons": {"PBEsol": 3.0, "r²SCAN+rVV10": 3.0, "RPBE": 3.0}, "clean_slab_in_PBEsol": {"work_function_eV": 4.0}, "other_runs": "Those of the lone adatom, the clean slab and the other references are in this pair's record of two atoms, and each smaller cluster's in its own.", "notes_on_the_results": {"doubts": ["The program questioned the state or energy of the flat cluster in r²SCAN+rVV10 (unconfirmed_state) and the heaped cluster in r²SCAN+rVV10 (unconfirmed_state).", "The clean slab is magnetic in r²SCAN+rVV10, which may be an artefact, and the energies there include whatever of that magnetism the metal quenches."]}, "run_times": ["relaxations with a learned potential, and not DFT, 5 runs (102 atoms): 1 to 29 s each on one shared H100.", "search for a cluster's structures on the learned potential PET-MAD-S v1.6.0 (102 atoms): 1,471 s on 8 vCPUs (AMD EPYC).", "search for a cluster's structures on the learned potential PET-OMat-S v1.0.0 (102 atoms): 670 s on 8 vCPUs (AMD EPYC).", "PBEsol points of a first look at a cluster, in the DFT code, 2 runs (102 atoms): 156 to 207 s each on 8 vCPUs (AMD EPYC 9755).", "PBEsol points of a first look at a cluster (first steps chosen on PET-MAD-S v1.6.0, corrected to them), in the DFT code, 2 runs (102 atoms): 173 to 220 s each on 8 vCPUs (AMD EPYC 9755).", "PBEsol points of a first look at a cluster (first steps chosen on PET-OMat-S v1.0.0, corrected to them), in the DFT code, 4 runs (102 atoms): 146 to 188 s each on 8 vCPUs (AMD EPYC 9755, Intel Xeon).", "PBEsol points that relax a cluster (first steps chosen on PET-OMat-S v1.0.0, corrected to them), in the DFT code (102 atoms): 225 s on 8 vCPUs (AMD EPYC 9755).", "PBEsol points that relax a cluster, in the DFT code (102 atoms): 267 s on 8 vCPUs (AMD EPYC 9755).", "PBEsol points that relax a cluster, with the search for lower states (first steps chosen on PET-OMat-S v1.0.0, corrected to them), in the DFT code (102 atoms): 690 s on 32 vCPUs (AMD EPYC 9755).", "PBEsol points that relax a cluster, with the search for lower states, in the DFT code (102 atoms): 2,048 s on 32 vCPUs (Intel Xeon).", "r²SCAN+rVV10 points that relax a cluster, with the search for lower states (first steps chosen on PET-OMat-S v1.0.0, corrected to them), in the DFT code (102 atoms): 4,432 s on 32 vCPUs (Intel Xeon).", "RPBE points that relax a cluster, with the search for lower states (first steps chosen on PET-OMat-S v1.0.0, corrected to them), in the DFT code (102 atoms): 1,215 s on 32 vCPUs (Intel Xeon).", "PBEsol single points of a cluster lifted off its slab, with the search for lower states, in the DFT code, 2 runs (6 atoms): 115 to 121 s each on 8 vCPUs (AMD EPYC 9755, Intel Xeon).", "r²SCAN+rVV10 points that relax a cluster, with the search for lower states, in the DFT code (102 atoms): 6,598 s on 32 vCPUs (Intel Xeon).", "RPBE points that relax a cluster, with the search for lower states, in the DFT code (102 atoms): 918 s on 32 vCPUs (AMD EPYC 9755)."]}